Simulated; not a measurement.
{"formula": "MnTi4S8", "space_group": "C2/m", "property": "magnetocrystalline anisotropy and orbital moments", "method": {"name": "r²SCAN with spin–orbit coupling, in the projected form, by second variation, summed by tetrahedra", "program": "dft", "known_error": "On 20 ferromagnetic metals in our tests, given their measured structures and orders, it had the measured easy direction for 16 and the anisotropy constant within a factor of two for 10, but another order can reverse its sign. r²SCAN has no unique form for spins that can tilt. On 60 random magnets with small cells, in the DFT code but with smearing, older PAW data and coarser k-meshes, the spin–orbit part in its multicollinear form, which we trust less, differed from the projected form's by a median of 21%, and had the other sign for 6. In the projected form, second variation came within 10% of self-consistent runs for 56 of the 58 of those that had both."}, "notes": ["These values belong to the calculated collinear order, which may well not be the real one, and another order would have others.", "The anisotropy is for 0 K, and includes the dipolar energy. We haven't tested the orbital moments against measurements.", "An element's sites are numbered as they come in the structure.", "The remaining notes are on the crystal's structure and ground state.", "Without a U, r²SCAN can turn an insulating sulfide or selenide with moments into a metal, as r²SCAN did GaV₄S₈ in our tests, though most such metals had no gap in HSE06 either.", "r²SCAN can give a metal moments that are too large, or that the real one lacks, and can choose the wrong order."], "caution": "The crystal's structure or ground state is in some doubt; see the notes after the results.", "structure": {"cell": {"a": 11.897, "b": 6.875, "c": 8.363, "beta": 134.78}, "sites": [["Mn", "2a", 0, 0, 0], ["Ti", "4h", 0, 0.2594, 0.5], ["Ti", "4i", 0.2585, 0, 0.0061], ["S", "4i", 0.031, 0, 0.3302], ["S", "4i", 0.4617, 0, 0.6664], ["S", "8j", 0.2132, 0.2478, 0.1691]], "relaxed_in": "r²SCAN", "starting_structure": "a guess, made by putting other elements into another crystal's structure, and relaxing or resizing it with learned potentials"}, "values": {"anisotropy_constant_MJ_per_m3": 0.0023, "anisotropy_energy_meV_per_magnetic_atom": 0.0036, "easy_axis": "b", "hard_axis": "[1 0 0.09]", "direction_is_clear_of_the_k_point_error": true, "spin_magnetisation_T": 0.16, "orbital_moments_μB": {"spins along b": {"Mn": 0.009, "Ti1": -0.003, "Ti2": -0.008}, "spins along [0.47 0 1]": {"Mn": 0.009, "Ti1": -0.004, "Ti2": -0.007}}}, "ground_state": {"method": "r²SCAN", "program": "dft", "energy_above_hull_meV_per_atom": 0, "magnetic_order": "ferrimagnetic", "kind_of_order_is_decided_in_this_method": false}, "notes_on_the_results": {"notes": ["Spin–orbit coupling is added to the collinear state by second variation. In r²SCAN the spin moments within atomic spheres are Mn 4.07, Ti1 −0.20, Ti2 −0.27 μB.", "The easiest direction is b. Spins along [0.47 0 1] cost 0.0036 meV per magnetic atom more, and along [1 0 0.09], the hardest, 0.2024. The barrier between the first two is K = 0.0023 MJ/m³, to within about 0.0005 from the k-points and how they are summed.", "In meV per magnetic atom, the energy along [0.47 0 1] less that along b is made of +0.0038 from spin–orbit coupling in second variation with smearing, +0.0004 from removing the smearing and −0.0006 from the dipolar fields between the atoms (without a sample's shape). Half the change in each element's spin–orbit energy is Mn +0.0022, Ti +0.0009, S +0.0006. That splits what two elements cause together equally between them, and would add up to the first part if second order were exact.", "Orbital moments are means over a site's atoms, projected on orthogonalised (Löwdin) atomic orbitals, in second variation, and positive where parallel to the atom's spin.", "The anisotropy field 2|K|/M would be 0.0377 T and the hardness 0.35, but no field, magnetic hardness or energy product is given as a value where μ₀M is under 0.2 T.", "The dipolar part is summed over the spin density of the run without spin–orbit coupling. It leaves out each atom's field on itself, taking an atom to be all the points that lie nearest to it. With touching spheres as the atoms, it would be −0.0007 meV per magnetic atom, in place of −0.0006.", "In its projected form, r²SCAN sees the spin density only along the direction that is being tested, so a tilt of the spins away from that direction has no exchange field.", "The finest k-mesh has 1,440 points. The directions' energies are summed on it by tetrahedra, which have no smearing but converge more slowly with the k-mesh. The density, the spin and orbital moments and the elements' shares have a Gaussian smearing of 0.1 eV. The PAW data and the cutoff, of 528 eV, are the defaults of the DFT code.", "The remaining notes are on the crystal's structure and ground state.", "The magnetic order is undecided, since the lowest states are too close to rank with confidence."]}, "run_times": {"this_property": ["r²SCAN single point (13 atoms, 180 k-points, spin-polarised): 42 s on 4 vCPUs (Intel Xeon).", "NumPy and SciPy, dipolar sum over the spin density: 11 s on 4 vCPUs (Intel Xeon).", "r²SCAN single point with force-theorem magnetic anisotropy, continued from the converged state (13 atoms, 180 k-points, 1,440-point k-mesh for the non-self-consistent bands, spin-polarised): 7.2 min on 4 vCPUs (Intel Xeon).", "Together these used 32 vCPU-minutes."]}}